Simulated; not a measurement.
{"subject": "Diffusion of N along the Σ11 (332)[1-10] symmetric tilt boundary of Ta (bcc)", "series": ["Solutes and the host's own atoms diffusing along the Σ11 (332)[1-10] symmetric tilt boundary of Ta (bcc), in which the moving element changes", "Diffusion of N along grain boundaries of Ta (bcc), in which the boundary changes", "Diffusion of N along the Σ11 (332)[1-10] symmetric tilt boundary of metals, in which the host changes"], "method": "Plane-wave PAW r²SCAN, at a cutoff of 510 eV, with no spin–orbit coupling, zero-point energy, tunnelling or entropy. The periodic cell has 160 sites and one defect, 10.8 Å from its images. Its size is fixed, as are the atoms at its second boundary, 14.2 Å away. The perfect crystal's cell has 128 sites, and meshes that are about as dense. A learned potential proposed the defect's forms and the hops between them, some of several atoms at once, within about 4.5 Å of the boundary. An optimiser of ours then relaxed on r²SCAN's forces the forms that might be lowest, and the forms and saddles of the lowest routes, aiming at 0.03 eV/Å, on 4 k-points and with a Gaussian smearing of 0.25 eV. Those runs had no spin. Hops in which atoms pass from site to site in a ring round the cell were left out. Each relaxed hop was traced from end to end, in steps that move no atom by more than about 1 Å, so a short one may have no points but its ends and its top. No frequencies were calculated. Each energy is a single point on 21 k-points, with a search for lower electronic states, extrapolated from a smearing of 0.15 eV. There the program solves a few k-points and interpolates to the rest, and the search's trials take a coarser mesh. The other methods are such single points on r²SCAN's deciding structures, on 21 k-points, scaled to their own volume of Ta: PBEsol (480 eV, lengths × 0.9924) and RPBE (480 eV, lengths × 1.0104). Lengths, charges and moments are r²SCAN's. A route is a chain of hops that carries N on without end, at least partly along the named direction, and its migration barrier is its highest point over that defect's lowest form. Each activation energy counts from the lowest state in its own cell, so where the boundary binds the mover it can have a higher one than the crystal and still carry more. An activation energy adds the cost of forming that defect from the lowest state of N in the same cell, with the host's atoms taken from or given to the perfect crystal. N was made to travel only as an interstitial.", "known_errors": "In random cases without a gap, a second search, twice as hard and on another potential, changed the easiest direction's value by 0.03 eV on average (2% of the mean value), and by over 0.1 eV in 4 of 32, and the other direction's by 0.02 eV on average (1% of the mean value), and by over 0.1 eV in 3 of 32. In tests, mostly of metals' grain boundaries, a new search in a cell of about twice the area changed the easiest direction's value by 0.15 eV on average (8% of the mean value), and by over 0.1 eV in 7 of 12, and the other direction's by 0.13 eV on average (6% of the mean value), and by over 0.1 eV in 3 of 11. One ordered boundary or interface at 0 K isn't a real one, which is more disordered and has many routes.", "lab_check": "This sort missed its lab check, of activation energies in metals. Differences between guests in one metal were off by 0.41 eV, or 148% of their measured size. Differences between metals' self-diffusion were off by 0.50 eV, or 54% of their measured size. Most guests' measurements are of the triple product, which includes segregation, and were compared with the route's top over the guest in the perfect crystal. The median of three of our higher-energy boundaries stood for a polycrystal. Each was taken in its easiest direction, though a real polycrystal needs the harder ones too.", "clean_boundary": {"method": "r²SCAN", "crystal": "bcc", "sigma": 11, "disorientation_deg": 50.48, "energy_J_m2": 1.245, "excess_volume_A": 0.1, "work_of_separation_J_m2": 4.55, "roomiest_hole_radius_A": 2.01, "roomiest_hole_radius_in_the_bulk_A": 1.85, "repeat_in_coincidence_cells": 1, "found_by": "A search of 11,610 trials on interatomic potentials, ranked by the learned PET-MAD, varied the grains' slide, the boundary's number of atoms and its repeat, at the crystal's composition. r²SCAN relaxed the lowest candidates, and this is the lowest of those that ended soundly, or the simplest that ties with it."}, "in_the_perfect_crystal": [{"defect": "N on a site", "searched": {"PET-MAD": {"starts": 5, "forms": 1}, "r²SCAN": {"forms": 1}}, "forms": [{"form": "A", "N": {"neighbours_A": {"Ta": [2.11, 2.12, 2.12, 2.12, 2.12]}, "next_atom_beyond_those_A": 3.71, "Voronoi_volume_A3": 13.1, "from_the_nearest_Ta_site_A": 1.59, "Bader_charge_e": -1.74}, "over_the_lowest_form_eV": {"r²SCAN": 0.0}}], "lowest_form_over_the_lowest_state_of_N_here_eV": {"r²SCAN": 2.77, "PBEsol": 2.74, "RPBE": 2.51}}, {"defect": "N as an interstitial", "searched": {"PET-MAD": {"starts": 18, "forms": 1, "paths": 9}, "r²SCAN": {"forms": 1, "paths": 1}}, "forms": [{"form": "A", "N": {"neighbours_A": {"Ta": [2.02, 2.02, 2.22, 2.23, 2.23, 2.23]}, "next_atom_beyond_those_A": 3.7, "Voronoi_volume_A3": 10.0, "Bader_charge_e": -1.84}, "over_the_lowest_form_eV": {"r²SCAN": 0.0}}], "lowest_form_over_the_lowest_state_of_N_here_eV": {"r²SCAN": 0.0, "PBEsol": 0.0, "RPBE": 0.0}, "main_hops": [{"hop": 1, "between_forms": ["A", "A"], "atoms_that_move_A": [["N", 1.65]], "N_at_the_top": {"neighbours_A": {"Ta": [2.01, 2.01, 2.01, 2.01]}, "next_atom_beyond_those_A": 3.04, "Voronoi_volume_A3": 11.3, "Bader_charge_e": -1.7}, "top_over_its_two_ends_eV": {"r²SCAN": [1.55, 1.55]}, "top_over_the_lowest_form_eV": {"r²SCAN": 1.55}}], "lowest_route_in_any_direction": {"hops_in_a_repeat": 2, "repeat_A": 3.3, "highest_hop": 1, "migration_barrier_eV": {"r²SCAN": 1.55, "PBEsol": 1.55, "RPBE": 1.39}}}], "at_the_boundary": [{"defect": "N on a site", "searched": {"PET-OMAD": {"starts": 22, "forms": 7}, "r²SCAN": {"forms": 2}}, "forms": [{"form": "A", "N": {"height_A": 3.7, "neighbours_A": {"Ta": [2.16, 2.16, 2.17, 2.17, 2.2, 2.2]}, "next_atom_beyond_those_A": 3.71, "Voronoi_volume_A3": 10.8, "from_the_nearest_Ta_site_A": 1.45, "Bader_charge_e": -1.82}, "host_atoms_well_off_their_sites": 1, "over_the_lowest_form_eV": {"r²SCAN": 0.0}}], "lowest_form_over_the_lowest_state_of_N_here_eV": {"r²SCAN": 2.14, "PBEsol": 2.11, "RPBE": 2.03}}, {"defect": "N as an interstitial", "searched": {"PET-OMAD": {"starts": 74, "forms": 17, "paths": 435}, "r²SCAN": {"forms": 11, "paths": 7, "further_tops_looked_at": 21}}, "forms": [{"form": "A", "N": {"height_A": 0.74, "neighbours_A": {"Ta": [2.1, 2.13, 2.14, 2.15, 2.16, 2.19]}, "next_atom_beyond_those_A": 3.62, "Voronoi_volume_A3": 10.0, "Bader_charge_e": -1.85}, "over_the_lowest_form_eV": {"r²SCAN": 0.0}}, {"form": "B", "N": {"height_A": 2.17, "neighbours_A": {"Ta": [2.08, 2.11, 2.16, 2.17, 2.18, 2.19]}, "next_atom_beyond_those_A": 3.58, "Voronoi_volume_A3": 10.0, "Bader_charge_e": -1.85}, "over_the_lowest_form_eV": {"r²SCAN": 0.23}}, {"form": "C", "N": {"height_A": 3.16, "neighbours_A": {"Ta": [2.06, 2.06, 2.21, 2.21, 2.23, 2.31]}, "next_atom_beyond_those_A": 3.51, "Voronoi_volume_A3": 10.4, "Bader_charge_e": -1.81}, "over_the_lowest_form_eV": {"r²SCAN": 0.68}}, {"form": "D", "N": {"height_A": 0.67, "neighbours_A": {"Ta": [2.06, 2.07, 2.08, 2.12, 2.12]}, "next_atom_beyond_those_A": 3.57, "Voronoi_volume_A3": 11.6, "Bader_charge_e": -1.74}, "over_the_lowest_form_eV": {"r²SCAN": 0.7}}, {"form": "E", "N": {"height_A": 1.17, "neighbours_A": {"Ta": [2.01, 2.02, 2.1, 2.2, 2.26, 2.26]}, "next_atom_beyond_those_A": 3.65, "Voronoi_volume_A3": 9.8, "Bader_charge_e": -1.85}, "over_the_lowest_form_eV": {"r²SCAN": 1.17}}], "lowest_form_over_the_lowest_state_of_N_here_eV": {"r²SCAN": 0.0, "PBEsol": 0.0, "RPBE": 0.0}, "main_hops": [{"hop": 1, "between_forms": ["C", "B"], "atoms_that_move_A": [["N", 1.57]], "N_at_the_top": {"height_A": 2.53, "neighbours_A": {"Ta": [2.07, 2.1, 2.11, 2.15]}, "next_atom_beyond_those_A": 2.6, "Voronoi_volume_A3": 11.7, "Bader_charge_e": -1.68}, "top_over_its_two_ends_eV": {"r²SCAN": [1.22, 1.67]}, "top_over_the_lowest_form_eV": {"r²SCAN": 1.9}}, {"hop": 2, "between_forms": ["A", "D"], "atoms_that_move_A": [["N", 2.13]], "N_at_the_top": {"height_A": 0.74, "neighbours_A": {"Ta": [2.0, 2.0, 2.06]}, "next_atom_beyond_those_A": 2.5, "Voronoi_volume_A3": 12.3, "Bader_charge_e": -1.62}, "top_over_its_two_ends_eV": {"r²SCAN": [2.03, 1.34]}, "top_over_the_lowest_form_eV": {"r²SCAN": 2.03}}, {"hop": 3, "between_forms": ["A", "D"], "atoms_that_move_A": [["N", 2.01]], "N_at_the_top": {"height_A": 0.26, "neighbours_A": {"Ta": [2.03, 2.06, 2.19, 2.21, 2.59, 2.59]}, "next_atom_beyond_those_A": 3.08, "Voronoi_volume_A3": 11.5, "Bader_charge_e": -1.68}, "top_over_its_two_ends_eV": {"r²SCAN": [2.11, 1.41]}, "top_over_the_lowest_form_eV": {"r²SCAN": 2.11}}, {"hop": 4, "between_forms": ["B", "E"], "atoms_that_move_A": [["N", 1.66]], "N_at_the_top": {"height_A": 1.49, "neighbours_A": {"Ta": [2.01, 2.04, 2.05, 2.16, 2.48]}, "next_atom_beyond_those_A": 3.04, "Voronoi_volume_A3": 11.3, "Bader_charge_e": -1.7}, "top_over_its_two_ends_eV": {"r²SCAN": [2.06, 1.12]}, "top_over_the_lowest_form_eV": {"r²SCAN": 2.29}}], "lowest_route_along_[1-10]": {"hops_in_a_repeat": 4, "repeat_A": {"[1-10]": 4.67, "[11-3]": 0.0}, "highest_hop": 4, "migration_barrier_eV": {"r²SCAN": 2.29, "PBEsol": 2.24, "RPBE": 2.07}}, "lowest_route_along_[11-3]": {"hops_in_a_repeat": 4, "repeat_A": {"[1-10]": 0.0, "[11-3]": 5.48}, "highest_hop": 3, "migration_barrier_eV": {"r²SCAN": 2.11, "PBEsol": 2.0, "RPBE": 1.92}}}], "result": {"in the perfect crystal": {"carried_in_r²SCAN_by": "N as an interstitial", "activation_energy_eV": {"r²SCAN": 1.55, "PBEsol": 1.55, "RPBE": 1.39}}, "along [1-10]": {"carried_in_r²SCAN_by": "N as an interstitial", "activation_energy_eV": {"r²SCAN": 2.29, "PBEsol": 2.24, "RPBE": 2.07}}, "along [11-3]": {"carried_in_r²SCAN_by": "N as an interstitial", "activation_energy_eV": {"r²SCAN": 2.11, "PBEsol": 2.0, "RPBE": 1.92}}, "segregation_energy_eV_negative_if_bound": {"r²SCAN": -0.49, "PBEsol": -0.55, "RPBE": -0.51}, "easiest_top_over_the_lowest_state_in_the_perfect_crystal_eV": {"r²SCAN": 1.63, "PBEsol": 1.45, "RPBE": 1.4}, "easiest_direction_less_the_perfect_crystal_eV": {"r²SCAN": 0.57, "PBEsol": 0.45, "RPBE": 0.53}, "agreement": "The methods agree on the sign. In r²SCAN, PBEsol and RPBE the activation energy is higher along the boundary. They span 0.12 eV, or 21% of the largest.", "with_the_segregation_energy_counted": {"about": "That difference plus the segregation energy is the change in the activation energy of the flux of N, while it's dilute and in equilibrium with the perfect crystal. A strongly bound one soon fills its sites, and then gains less.", "easiest_direction_less_the_perfect_crystal_eV": {"r²SCAN": 0.08, "PBEsol": -0.1, "RPBE": 0.01}, "agreement": "The methods disagree on the sign. In PBEsol that flux has a lower activation energy along the boundary. In r²SCAN that flux has a higher activation energy along the boundary. In RPBE the difference is within 0.05 eV of zero. They span 0.18 eV, or 180% of the largest."}, "log10_rates": {"about": "The common logarithm of (kT/h) exp(−E/kT), per second, with that activation energy as E. The prefactor is assumed, and entropies and correlation are left out, so it may be off by a few powers of ten.", "at_100_C": {"easiest direction": {"r²SCAN": -15.6, "PBEsol": -14.1, "RPBE": -13.0, "spread": 2.6}, "perfect crystal": {"r²SCAN": -8.0, "PBEsol": -8.0, "RPBE": -5.9, "spread": 2.1}}, "at_400_C": {"easiest direction": {"r²SCAN": -2.7, "PBEsol": -1.8, "RPBE": -1.2, "spread": 1.5}, "perfect crystal": {"r²SCAN": 1.5, "PBEsol": 1.5, "RPBE": 2.7, "spread": 1.2}}}}, "structures": {"of": "N as an interstitial, at the boundary, relaxed in r²SCAN", "cell_A": [[9.3474, 5.4804, 0.0], [-9.3474, 5.4804, 0.0], [0.0, 0.0, 28.3857]], "boundary_at_z_A": 14.19, "symbols": "Ta Ta Ta Ta Ta Ta Ta Ta Ta Ta Ta Ta Ta Ta Ta Ta Ta Ta Ta Ta Ta Ta Ta Ta Ta Ta Ta Ta Ta Ta Ta Ta Ta Ta Ta Ta Ta Ta Ta Ta Ta Ta Ta Ta Ta Ta Ta Ta Ta Ta Ta Ta Ta Ta Ta Ta Ta Ta Ta Ta Ta Ta Ta Ta Ta Ta Ta Ta Ta Ta Ta Ta Ta Ta Ta Ta Ta Ta Ta Ta Ta Ta Ta Ta Ta Ta Ta Ta Ta Ta Ta Ta Ta Ta Ta Ta Ta Ta Ta Ta Ta Ta Ta Ta Ta Ta Ta Ta Ta Ta Ta Ta Ta Ta Ta Ta Ta Ta Ta Ta Ta Ta Ta Ta Ta Ta Ta Ta Ta Ta Ta Ta Ta Ta Ta Ta Ta Ta Ta Ta Ta Ta Ta Ta Ta Ta Ta Ta Ta Ta Ta Ta Ta Ta Ta Ta Ta Ta Ta Ta N", "lowest_form_A": [[-3.5, 7.37, 0.67], [-1.17, 5.78, 0.79], [-3.5, 9.86, 1.94], [-3.5, 7.12, 26.45], [-1.17, 8.52, 27.6], [-3.5, 10.11, 27.72], [1.17, 1.89, 0.67], [3.5, 0.3, 0.79], [1.17, 4.38, 1.94], [1.17, 1.64, 26.45], [3.5, 3.04, 27.6], [1.17, 4.63, 27.72], [1.17, 7.37, 0.67], [3.5, 5.78, 0.79], [1.17, 9.86, 1.94], [1.17, 7.12, 26.45], [3.5, 8.52, 27.6], [1.17, 10.11, 27.72], [5.84, 7.37, 0.67], [8.18, 5.78, 0.79], [5.84, 9.86, 1.94], [5.84, 7.12, 26.45], [8.18, 8.52, 27.6], [5.84, 10.11, 27.72], [-1.17, 8.3, 2.43], [-3.5, 6.85, 3.28], [-1.17, 10.82, 3.89], [-3.51, 9.34, 4.64], [-1.17, 7.85, 5.33], [-3.51, 6.35, 6.04], [-1.17, 10.35, 6.74], [-3.51, 8.85, 7.43], [-1.18, 7.36, 8.14], [-3.52, 5.85, 8.85], [-1.18, 9.85, 9.54], [-3.52, 8.38, 10.26], [-1.19, 6.86, 10.9], [-3.52, 10.89, 11.74], [-1.16, 9.34, 12.25], [-3.51, 7.93, 13.32], [-1.2, 6.32, 13.52], [-1.24, 9.07, 14.86], [-3.56, 10.67, 14.98], [-1.19, 6.58, 16.14], [-3.58, 8.08, 16.58], [-1.2, 9.59, 17.48], [-3.56, 5.61, 18.13], [-1.2, 7.1, 18.84], [-3.54, 8.59, 19.54], [-1.2, 10.09, 20.23], [-3.53, 6.09, 20.96], [-1.19, 7.59, 21.64], [-3.52, 9.08, 22.35], [-1.18, 10.58, 23.05], [-3.52, 6.59, 23.75], [-1.17, 8.07, 24.49], [-3.51, 9.58, 25.1], [-1.17, 5.55, 25.95], [3.51, 2.82, 2.43], [1.17, 1.37, 3.28], [3.51, 5.34, 3.89], [1.17, 3.86, 4.64], [3.5, 2.37, 5.33], [1.16, 0.87, 6.03], [3.5, 4.87, 6.74], [1.16, 3.36, 7.43], [3.5, 1.88, 8.14], [1.16, 0.38, 8.84], [3.49, 4.37, 9.53], [1.15, 2.9, 10.27], [3.49, 1.39, 10.89], [1.15, 5.42, 11.74], [3.48, 3.86, 12.24], [1.13, 2.45, 13.37], [3.38, 0.82, 13.52], [3.47, 3.5, 14.87], [1.14, 5.16, 14.96], [3.26, 0.98, 16.3], [1.09, 2.68, 16.64], [3.45, 4.09, 17.5], [1.11, 0.13, 18.12], [3.45, 1.62, 18.93], [1.12, 3.12, 19.55], [3.48, 4.61, 20.24], [1.13, 0.61, 20.96], [3.48, 2.12, 21.66], [1.14, 3.6, 22.35], [3.49, 5.1, 23.05], [1.15, 1.11, 23.75], [3.5, 2.59, 24.49], [1.16, 4.1, 25.1], [3.5, 0.07, 25.96], [3.51, 8.3, 2.43], [1.17, 6.85, 3.28], [3.51, 10.82, 3.89], [1.17, 9.34, 4.64], [3.5, 7.85, 5.33], [1.16, 6.35, 6.03], [3.5, 10.35, 6.74], [1.16, 8.84, 7.43], [3.49, 7.36, 8.14], [1.16, 5.86, 8.84], [3.49, 9.85, 9.54], [1.15, 8.36, 10.28], [3.49, 6.86, 10.89], [1.14, 10.9, 11.73], [3.46, 9.32, 12.25], [1.14, 7.9, 13.42], [3.49, 6.32, 13.51], [3.48, 9.06, 14.86], [1.09, 10.62, 14.95], [3.46, 6.55, 16.12], [1.12, 8.12, 16.63], [3.46, 9.53, 17.52], [1.12, 5.61, 18.09], [3.47, 7.07, 18.84], [1.13, 8.57, 19.54], [3.47, 10.07, 20.27], [1.14, 6.09, 20.95], [3.48, 7.59, 21.65], [1.15, 9.07, 22.35], [3.49, 10.57, 23.06], [1.16, 6.59, 23.75], [3.5, 8.07, 24.49], [1.16, 9.58, 25.1], [3.5, 5.55, 25.96], [8.18, 8.3, 2.43], [5.84, 6.85, 3.28], [8.18, 10.82, 3.89], [5.84, 9.34, 4.64], [8.18, 7.85, 5.33], [5.84, 6.35, 6.03], [8.17, 10.35, 6.74], [5.83, 8.84, 7.44], [8.17, 7.36, 8.14], [5.83, 5.86, 8.84], [8.16, 9.85, 9.53], [5.82, 8.37, 10.29], [8.16, 6.86, 10.89], [5.82, 10.88, 11.76], [8.18, 9.33, 12.23], [5.81, 7.92, 13.43], [8.14, 6.34, 13.51], [8.12, 9.09, 14.83], [5.77, 10.79, 15.08], [8.11, 6.59, 16.12], [5.8, 8.13, 16.63], [8.13, 9.59, 17.46], [5.8, 5.6, 18.08], [8.13, 7.1, 18.83], [5.8, 8.58, 19.54], [8.15, 10.09, 20.24], [5.82, 6.08, 20.94], [8.15, 7.6, 21.64], [5.82, 9.08, 22.35], [8.16, 10.58, 23.05], [5.83, 6.59, 23.74], [8.17, 8.07, 24.49], [5.84, 9.58, 25.1], [8.18, 5.56, 25.95], [-4.64, 7.22, 14.93]], "top_of_the_easiest_route_A": [[-3.5, 7.37, 0.67], [-1.17, 5.78, 0.79], [-3.5, 9.86, 1.94], [-3.5, 7.12, 26.45], [-1.17, 8.52, 27.6], [-3.5, 10.11, 27.72], [1.17, 1.89, 0.67], [3.5, 0.3, 0.79], [1.17, 4.38, 1.94], [1.17, 1.64, 26.45], [3.5, 3.04, 27.6], [1.17, 4.63, 27.72], [1.17, 7.37, 0.67], [3.5, 5.78, 0.79], [1.17, 9.86, 1.94], [1.17, 7.12, 26.45], [3.5, 8.52, 27.6], [1.17, 10.11, 27.72], [5.84, 7.37, 0.67], [8.18, 5.78, 0.79], [5.84, 9.86, 1.94], [5.84, 7.12, 26.45], [8.18, 8.52, 27.6], [5.84, 10.11, 27.72], [-1.17, 8.31, 2.43], [-3.52, 6.86, 3.29], [-1.19, 10.84, 3.89], [-3.53, 9.37, 4.64], [-1.2, 7.89, 5.33], [-3.55, 6.39, 6.04], [-1.21, 10.4, 6.74], [-3.56, 8.91, 7.42], [-1.23, 7.42, 8.16], [-3.58, 5.92, 8.84], [-1.24, 9.93, 9.53], [-3.58, 8.47, 10.19], [-1.28, 6.96, 10.97], [-3.6, 11.01, 11.7], [-1.23, 9.47, 12.27], [-3.62, 8.26, 13.07], [-1.5, 6.46, 13.68], [-1.16, 9.04, 14.92], [-3.54, 10.64, 14.86], [-1.04, 6.4, 16.28], [-3.43, 7.93, 16.26], [-1.14, 9.49, 17.52], [-3.47, 5.53, 18.13], [-1.13, 7.02, 18.91], [-3.49, 8.52, 19.5], [-1.16, 10.02, 20.24], [-3.49, 6.04, 20.95], [-1.16, 7.55, 21.66], [-3.49, 9.04, 22.34], [-1.16, 10.54, 23.06], [-3.49, 6.56, 23.74], [-1.16, 8.05, 24.49], [-3.5, 9.57, 25.1], [-1.16, 5.54, 25.95], [3.5, 2.83, 2.43], [1.15, 1.38, 3.28], [3.48, 5.36, 3.89], [1.14, 3.89, 4.64], [3.47, 2.41, 5.33], [1.12, 0.92, 6.04], [3.45, 4.92, 6.73], [1.1, 3.42, 7.44], [3.44, 1.94, 8.14], [1.1, 0.44, 8.84], [3.42, 4.45, 9.52], [1.08, 2.96, 10.28], [3.43, 1.47, 10.9], [1.03, 5.48, 11.74], [3.36, 3.96, 12.27], [1.1, 2.5, 13.31], [3.44, 0.89, 13.53], [3.42, 3.6, 14.92], [1.1, 5.17, 14.85], [3.48, 0.99, 16.18], [1.19, 2.59, 16.61], [3.55, 4.0, 17.51], [1.19, 0.08, 18.1], [3.5, 1.53, 18.85], [1.19, 3.04, 19.54], [3.53, 4.54, 20.23], [1.18, 0.56, 20.96], [3.53, 2.07, 21.64], [1.18, 3.55, 22.35], [3.52, 5.06, 23.05], [1.18, 1.08, 23.75], [3.52, 2.57, 24.48], [1.18, 4.09, 25.1], [3.51, 0.06, 25.95], [3.5, 8.31, 2.43], [1.15, 6.86, 3.28], [3.49, 10.84, 3.89], [1.14, 9.37, 4.64], [3.47, 7.89, 5.33], [1.12, 6.39, 6.04], [3.45, 10.39, 6.74], [1.11, 8.9, 7.43], [3.43, 7.42, 8.14], [1.08, 5.92, 8.85], [3.43, 9.92, 9.54], [1.06, 8.42, 10.29], [3.38, 6.94, 10.9], [1.1, 10.96, 11.72], [3.39, 9.4, 12.25], [1.02, 7.95, 13.3], [3.4, 6.42, 13.54], [3.4, 9.0, 14.85], [1.12, 10.63, 14.9], [3.49, 6.46, 16.15], [1.19, 8.1, 16.64], [3.55, 9.48, 17.5], [1.18, 5.55, 18.11], [3.52, 7.01, 18.86], [1.2, 8.53, 19.55], [3.52, 10.03, 20.25], [1.2, 6.04, 20.96], [3.53, 7.54, 21.65], [1.19, 9.04, 22.35], [3.52, 10.55, 23.06], [1.19, 6.56, 23.75], [3.52, 8.05, 24.49], [1.18, 9.57, 25.1], [3.51, 5.54, 25.96], [8.17, 8.31, 2.43], [5.82, 6.86, 3.28], [8.16, 10.84, 3.89], [5.81, 9.37, 4.64], [8.14, 7.89, 5.33], [5.8, 6.4, 6.03], [8.13, 10.4, 6.75], [5.79, 8.89, 7.44], [8.12, 7.42, 8.14], [5.77, 5.93, 8.83], [8.09, 9.93, 9.57], [5.76, 8.43, 10.28], [8.11, 6.95, 10.91], [5.75, 10.92, 11.65], [8.08, 9.44, 12.3], [5.76, 7.98, 13.38], [8.11, 6.43, 13.56], [8.18, 9.01, 14.88], [5.79, 10.44, 15.27], [8.2, 6.47, 16.17], [5.84, 7.98, 16.66], [8.18, 9.44, 17.53], [5.86, 5.52, 18.07], [8.2, 7.0, 18.87], [5.85, 8.52, 19.57], [8.2, 10.02, 20.27], [5.86, 6.02, 20.95], [8.19, 7.54, 21.66], [5.86, 9.04, 22.36], [8.2, 10.54, 23.06], [5.85, 6.56, 23.75], [8.19, 8.05, 24.49], [5.85, 9.56, 25.1], [8.18, 5.54, 25.96], [-3.96, 6.77, 14.45]]}, "run_times": ["search for forms and paths on the learned potential PET-OMAD, 10 runs (160 to 161 atoms): 2 to 1,643 s each on 8 vCPUs (AMD EPYC, Intel Xeon).", "search for forms and paths on the learned potential PET-OMAD (161 atoms): 1,936 s on 16 vCPUs (Intel Xeon).", "force constants on the learned potential PET-OMAD, from which DFT's optimiser starts, 12 runs (160 to 161 atoms): 21 to 48 s each on 8 vCPUs (AMD EPYC, Intel Xeon).", "r²SCAN relaxations of forms, paths and saddles in the DFT code, 13 runs (160 to 161 atoms): 49 to 255 s each on one H100.", "r²SCAN single point, with a search for lower electronic states, in the DFT code, 15 runs (128 to 161 atoms): 52 to 97 s each on one H100.", "PBEsol stresses of the perfect crystal, for its lattice, in the DFT code (1 atoms): 38 s on 16 vCPUs (Intel Xeon).", "PBEsol single point, with a search for lower electronic states, in the DFT code, 9 runs (128 to 161 atoms): 18 to 52 s each on one H100.", "RPBE stresses of the perfect crystal, for its lattice, in the DFT code (1 atoms): 9 s on 16 vCPUs (Intel Xeon).", "RPBE single point, with a search for lower electronic states, in the DFT code, 9 runs (128 to 161 atoms): 19 to 53 s each on one H100.", "search for forms and paths on the learned potential PET-MAD, 5 runs (128 to 129 atoms): 3 to 319 s each on 8 vCPUs (Intel Xeon).", "r²SCAN relaxations of forms, paths and saddles in the DFT code, in which at least one calculation stopped for want of memory, 3 runs: 524 to 767 s each on 8 vCPUs (Intel Xeon).", "r²SCAN relaxations of forms, paths and saddles in the DFT code, 3 runs (128 to 129 atoms): 383 to 1,519 s each on 16 vCPUs (AMD EPYC, Intel Xeon)."]}